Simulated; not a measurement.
{"what": "One Ar atom of 15 eV hits Si₀.₅Ge₀.₅(100)-(2×1), with one Cl on each dimer atom, along the normal, as an ion from a plasma would", "aimed_at": "a point 0.1 Å from the middle of the widest gap between the top atoms", "series": "Other records change one of the energy, the projectile, the angle, the aim and the surface.", "method": "Born–Oppenheimer dynamics on r²SCAN forces from plane-wave PAW DFT in VASP, at a cutoff of 400 eV, with the PAW files Si_GW, Ge_d, H_GW, Cl_h and Ar_GW, the Γ point, Gaussian smearing of 0.08 eV and no dipole correction. Our script moved the atoms by velocity Verlet, with a varying time step. The slab was relaxed in r²SCAN, to forces of 0.04 eV/Å, and starts at rest, with no thermal or zero-point motion. The Ar arrives as a neutral atom with 15 eV far from the surface, and stands for an ion that has been neutralised on its way in. The atoms at the slab's back are on weak springs, with friction and a mass of at least 16 daltons, so that they take up the shock as a deep solid would. Atoms over 6.3 Å to the side of the first contact have a weaker friction, which takes up what would have spread sideways, unless the projectile has touched them or they're off their sites. Spin-polarised states are tried as atoms come loose. They're also tried every 70 steps while a bond is broken. If a trial's state is lower, and the atom or group that gains the moment is loose, that gets the difference back as motion, having been pulled back by too high a state. Otherwise the difference is lost. Whatever comes clear of the slab is taken out of the cell, and its energy is corrected for the rest of its way by calculating it and the slab apart. The run ends 60 fs after the last atom had 1 eV or was on its way out, or at a limit of time or steps. It goes on for up to 510 fs after the hardest collision while a halogen, or a projectile heavier than He, is driven in and most of the energy is potential, since it may then rebound. If a bond has changed, an atom other than H is over 2 Å from its place, or the slab has gained or lost an atom, it's then relaxed with its back held, which is a sudden quench.", "surface": "The slab was cut from the bulk crystal, with 7 atomic layers and an H-capped back. The lowest 2 layers and their H are held. The alloy is one random arrangement, with each layer half Ge and every dimer Si–Ge, whereas Ge gathers at a real face. For this impact it was repeated sideways, to 2 times the area. The cell is Ge₅₆Si₅₆Cl₁₆H₃₂, over 245 Å², and 11.2 Å thick. Here only 64 atoms count as its back, and the rest are free.", "known_errors": "This is one trajectory, and no yield or mean. The first collision changes smoothly with the aim and the energy, but what leaves and what damage stays can change wholly with a shift of a few tenths of an Å, as a real surface's vibrations would bring. The surface is undamaged, where one under a plasma is soon disordered. The electrons stay in their ground state, so an ion's neutralisation energy and any heating of the electrons are left out. Along the part of its path that lies no more than 1 Å outside the slab, Lindhard and Scharff's formula puts the projectile's loss to them at 1.7 eV (12% of its energy), which is only a rough guide for so slow an atom. The usual cells' sizes and frictions were tested with the learned potential NEP89 and a ZBL repulsion, on 780 impacts of Ar at 25 to 75 eV on 13 surfaces, against cells of about 800 to 1,500 atoms, which for the amorphous ones were wider but no deeper. The projectile's fate was the same in 97%, and the energy that it kept differed by a mean 0.4% of the impact's. Where either cell lost an atom off its top, both lost as many in about 70%. The counts of broken bonds differed by 28% of their mean. This sort of impact hasn't been checked against measurements.", "depths": "Depths count down from the host's top, which is the highest atom of its own elements in the slab at rest, outside any loose molecule, and are negative above that. Bonds are judged by distance.", "first_atoms_near_the_line_of_flight_in_r²SCAN": [{"atom": "Ge", "depth_Å": 1.21, "off_the_line_by_Å": 1.85, "bonded_to": "3 Ge and 1 Si", "its_shortest_bond_Å": 2.39, "Bader_charge_e": -0.11}, {"atom": "Ge", "depth_Å": 2.55, "off_the_line_by_Å": 0.23, "bonded_to": "3 Ge and 1 Si", "its_shortest_bond_Å": 2.43, "Bader_charge_e": -0.06}, {"atom": "Ge", "depth_Å": 3.93, "off_the_line_by_Å": 1.9, "bonded_to": "3 Ge and 1 Si", "its_shortest_bond_Å": 2.41, "Bader_charge_e": -0.08}, {"atom": "Si", "depth_Å": 6.81, "off_the_line_by_Å": 1.77, "bonded_to": "3 Ge and 1 Si", "its_shortest_bond_Å": 2.37, "Bader_charge_e": 0.26}], "outcome_in_r²SCAN": "The Ar is reflected, and keeps 3.22 eV (21.5% of its energy). Nothing else leaves within 404 fs. No bond is left broken or new.", "the_trajectory_in_r²SCAN": {"fs": 404, "steps": 154, "the_projectile's_greatest_depth_Å": 0.91, "its_closest_approaches_Å": {"Cl": 2.67, "Ge": 1.85, "Si": 3.3}, "falls_to_a_lower_electronic_state": ["0.12 eV at 155 fs"], "what_came_clear": [{"what": "Ar", "through": "the top", "clear_after_fs": 248, "kinetic_energy_far_away_eV": 3.22, "degrees_from_the_normal": 6, "turned_by_degrees": 174, "cost_of_the_rest_of_its_way_when_taken_out_eV": 0.02}], "greatest_kinetic_energy_of_one_of_the_slab's_atoms_eV": {"Si": {"in_the_trajectory": 0.36, "from_a_head-on_collision_of_two_free_atoms": 14.54}, "Ge": {"in_the_trajectory": 3.65, "from_a_head-on_collision_of_two_free_atoms": 13.74}, "Cl": {"in_the_trajectory": 0.28, "from_a_head-on_collision_of_two_free_atoms": 14.95}}, "where_the_energy_is_at_the_end_eV": {"the_motion_of_all_that_left": 3.22, "the_motion_of_all_that_stayed": 3.5, "potential_energy": 6.86, "taken_up_by_friction": 1.54, "lost_in_changes_of_electronic_state": 0.12, "lost_by_the_total's_error": -0.25}, "some_steps": {"columns": ["fs", "the projectile's depth, Å", "its kinetic energy, eV", "its nearest atom, Å", "the slab's kinetic energy, eV", "the potential energy, eV"], "rows": [[1.3, -4.58, 15.03, "Cl 3.74", 0.0, -0.03], [8.9, -3.93, 15.0, "Cl 3.30", 0.0, 0.02], [16.6, -3.28, 14.75, "Cl 2.95", 0.0, 0.3], [24.3, -2.63, 14.21, "Cl 2.73", 0.03, 0.82], [32.2, -1.98, 13.88, "Cl 2.68", 0.12, 1.09], [40.2, -1.33, 14.04, "Cl 2.82", 0.25, 0.81], [48.1, -0.68, 13.77, "Ge 2.72", 0.33, 1.01], [56.2, -0.04, 11.41, "Ge 2.38", 0.38, 3.33], [71.6, 0.8, 1.79, "Ge 1.87", 2.19, 11.19], [101.1, 0.5, 1.97, "Ge 2.70", 5.69, 7.47], [155.1, -1.48, 2.91, "Cl 2.95", 2.34, 9.79], [191.1, -2.82, 3.06, "Cl 3.18", 1.58, 10.03], [245.1, -4.93, 3.24, "Cl 4.02", 2.63, 8.46], [287.1, null, null, null, 3.81, 7.14], [371.1, null, null, null, 3.4, 7.13]]}}, "the_hardest_collision": {"about": "The step with the greatest force on the projectile, before anything had left. Its potential energy counts from the slab at rest and the projectile far away, and is a single point in each method on r²SCAN's structures. ", "fs": 71.6, "depth_Å": 0.8, "nearest_atom": "Ge", "distance_Å": 1.87, "r²SCAN_force_eV_per_Å": 16.2, "the_projectile's_kinetic_energy_eV": 1.79, "potential_energy_eV": {"r²SCAN": 11.19, "r²SCAN+rVV10": 10.96, "PBEsol": 10.32, "RPBE": 11.82}, "the_methods'_spread": "1.50 eV, which is 10% of the impact's energy"}, "starting_structure": {"about": "36 atoms at and beneath the first contact, relaxed in r²SCAN. All places are in Cartesian Å, with x and y from the aim, and z from the host's top. The line of flight crosses x = y = 0 at z = 0.00.", "cell": [[11.067, 11.067, 0.0], [-11.067, 11.067, 0.0], [0.0, 0.0, 25.2]], "r²SCAN_gap_on_these_k-points_eV": 1.31, "atoms": ["Cl -0.24 -2.77 2.00", "Cl -0.21 2.94 2.00", "Cl -3.01 0.09 1.93", "Cl 2.60 0.17 1.90", "Si -3.48 0.58 0.00", "Ge 4.80 -2.13 -0.01", "Si 3.08 -0.36 -0.02", "Si 2.06 -5.01 -0.02", "Ge 0.31 -3.27 -0.04", "Ge -0.71 3.43 -0.06", "Ge -5.21 2.33 -0.06", "Si -2.48 5.16 -0.07", "Ge 1.26 -1.36 -1.21", "Ge 3.87 -4.04 -1.21", "Ge -1.67 1.51 -1.22", "Ge -4.37 -1.23 -1.28", "Si 4.01 1.39 -1.30", "Si 1.14 4.31 -1.30", "Si -1.53 -4.16 -1.32", "Si 2.58 2.85 -2.51", "Ge -0.23 0.04 -2.55", "Si -2.93 -2.69 -2.58", "Si 5.32 0.09 -2.77", "Si -0.19 -5.46 -2.77", "Ge 2.58 -2.68 -2.78", "Ge -2.97 2.87 -2.78", "Ge 1.20 1.47 -3.93", "Si -1.59 -1.33 -4.02", "Si 3.98 -1.29 -4.08", "Si -1.56 4.25 -4.08", "Ge -4.37 1.44 -4.16", "Ge 1.15 -4.07 -4.16", "Ge -0.21 2.83 -5.41", "Ge 2.58 0.08 -5.43", "Si -2.91 0.06 -5.45", "Si -0.23 -2.65 -5.48"]}, "run_times": ["r²SCAN relaxation in VASP (160 atoms): 1,441 s on 32 vCPUs (AMD EPYC).", "single points of a free atom or molecule in VASP, in several spin states (r²SCAN) (1 atoms): 32 s on 16 vCPUs (AMD EPYC).", "a leg of a r²SCAN trajectory in VASP, 5 runs (161 atoms): 1,638 to 7,441 s each on 32 vCPUs (AMD EPYC, Intel Xeon).", "single points in VASP (r²SCAN, r²SCAN+rVV10, PBEsol, RPBE), 2 runs (160 to 161 atoms): 435 to 626 s each on 32 vCPUs (AMD EPYC, Intel Xeon).", "single points of a free atom or molecule in VASP, in several spin states (r²SCAN, r²SCAN+rVV10, PBEsol, RPBE) (1 atoms): 54 s on 16 vCPUs (AMD EPYC).", "r²SCAN relaxation in VASP, after an impact (160 atoms): 2,491 s on 32 vCPUs (AMD EPYC).", "r²SCAN single point in VASP, with Bader's charges by critic2 (160 atoms): 455 s on 32 vCPUs (AMD EPYC)."]}